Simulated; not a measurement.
{"what": "One Ar atom of 15 eV hits a rearranged form of bare β-Si₃N₄(0001), along the normal, as an ion from a plasma would", "aimed_at": "a point 0.1 Å from the middle of the widest gap between the top atoms", "series": "Other records change one of the energy, the projectile, the angle, the aim and the surface.", "method": "Born–Oppenheimer dynamics on r²SCAN forces from plane-wave PAW DFT in VASP, at a cutoff of 400 eV, with the PAW files Si_GW, N_GW_new, H_GW and Ar_GW, the Γ point, Gaussian smearing of 0.08 eV and no dipole correction. Our script moved the atoms by velocity Verlet, with a varying time step. The slab was relaxed in r²SCAN, to forces of 0.02 eV/Å, and starts at rest, with no thermal or zero-point motion. The Ar arrives as a neutral atom with 15 eV far from the surface, and stands for an ion that has been neutralised on its way in. The atoms at the slab's back are on weak springs, with friction and a mass of at least 16 daltons, so that they take up the shock as a deep solid would. Atoms over 4.9 Å to the side of the first contact have a weaker friction, which takes up what would have spread sideways, unless the projectile has touched them or they're off their sites. Spin-polarised states are tried as atoms come loose. They're also tried every 70 steps while a bond is broken. If a trial's state is lower, and the atom or group that gains the moment is loose, that gets the difference back as motion, having been pulled back by too high a state. Otherwise the difference is lost. Whatever comes clear of the slab is taken out of the cell, and its energy is corrected for the rest of its way by calculating it and the slab apart. The run ends 60 fs after the last atom had 1 eV or was on its way out, or at a limit of time or steps. It goes on for up to 510 fs after the hardest collision while a halogen, or a projectile heavier than He, is driven in and most of the energy is potential, since it may then rebound. If a bond has changed, an atom other than H is over 2 Å from its place, or the slab has gained or lost an atom, it's then relaxed with its back held, which is a sudden quench.", "surface": "The slab was cut from the bulk crystal, with five atomic planes. Its lowest layers are held at the bulk's places, and their cut bonds are capped with H. Its top was annealed with the learned potential PET-MAD-S 1.6, and r²SCAN+rVV10 then chose among several forms. This is the cleaved face, whose threefold Si and twofold N atoms have states in the gap. The crystal's own narrow channels run straight through the slab, to its held back. All that, and any count in its name, describes the surface as it was first made. A further search with nothing added, on learned potentials and then in DFT, found a rearranged form, which is the start here. Its energy against the first, in eV a cell, is -1.51 in r²SCAN+rVV10, -1.93 in RPBE and -1.71 in rev-vdW-DF2. Back bonds broken: 3 Si–N. New ones: 9 Si–N. Pairs of tetrahedra that share an edge, which may be unusually reactive: 9, against 0 at first. A real surface needn't have this form. The cell is Si₄₅N₆₀H₁₈, over 150 Å², and 7.5 Å thick. Here only 60 atoms count as its back, and the rest are free.", "known_errors": "This is one trajectory, and no yield or mean. The first collision changes smoothly with the aim and the energy, but what leaves and what damage stays can change wholly with a shift of a few tenths of an Å, as a real surface's vibrations would bring. The surface is undamaged, where one under a plasma is soon disordered. The electrons stay in their ground state, so an ion's neutralisation energy and any heating of the electrons are left out. Along the part of its path that lies no more than 1 Å outside the slab, Lindhard and Scharff's formula puts the projectile's loss to them at 0.8 eV (6% of its energy), which is only a rough guide for so slow an atom, and ignores the slab's gap, which should lessen it. The usual cells' sizes and frictions were tested with the learned potential NEP89 and a ZBL repulsion, on 780 impacts of Ar at 25 to 75 eV on 13 surfaces, against cells of about 800 to 1,500 atoms, which for the amorphous ones were wider but no deeper. The projectile's fate was the same in 97%, and the energy that it kept differed by a mean 0.4% of the impact's. Where either cell lost an atom off its top, both lost as many in about 70%. The counts of broken bonds differed by 28% of their mean. This sort of impact hasn't been checked against measurements.", "depths": "Depths count down from the host's top, which is the highest atom of its own elements in the slab at rest, outside any loose molecule, and are negative above that. Bonds are judged by distance.", "first_atoms_near_the_line_of_flight_in_r²SCAN": [{"atom": "N", "depth_Å": 1.71, "off_the_line_by_Å": 0.24, "bonded_to": "3 Si", "its_shortest_bond_Å": 1.77, "Bader_charge_e": -2.27}, {"atom": "Si", "depth_Å": 1.86, "off_the_line_by_Å": 1.54, "bonded_to": "4 N", "its_shortest_bond_Å": 1.73, "Bader_charge_e": 3.04}, {"atom": "Si", "depth_Å": 1.93, "off_the_line_by_Å": 1.88, "bonded_to": "4 N", "its_shortest_bond_Å": 1.72, "Bader_charge_e": 3.02}, {"atom": "Si", "depth_Å": 1.94, "off_the_line_by_Å": 1.91, "bonded_to": "4 N", "its_shortest_bond_Å": 1.72, "Bader_charge_e": 3.04}], "outcome_in_r²SCAN": "The Ar is reflected, and keeps 4.22 eV (28.1% of its energy). Nothing else leaves within 206 fs. No bond is left broken or new.", "the_trajectory_in_r²SCAN": {"fs": 206, "steps": 85, "the_projectile's_greatest_depth_Å": 0.63, "its_closest_approaches_Å": {"N": 1.9, "Si": 2.07}, "what_came_clear": [{"what": "Ar", "through": "the top", "clear_after_fs": 147, "kinetic_energy_far_away_eV": 4.22, "degrees_from_the_normal": 20, "turned_by_degrees": 160, "cost_of_the_rest_of_its_way_when_taken_out_eV": 0.02}], "greatest_kinetic_energy_of_one_of_the_slab's_atoms_eV": {"Si": {"in_the_trajectory": 0.72, "from_a_head-on_collision_of_two_free_atoms": 14.54}, "N": {"in_the_trajectory": 4.9, "from_a_head-on_collision_of_two_free_atoms": 11.53}}, "where_the_energy_is_at_the_end_eV": {"the_motion_of_all_that_left": 4.22, "the_motion_of_all_that_stayed": 2.6, "potential_energy": 2.11, "taken_up_by_friction": 6.17, "lost_by_the_total's_error": -0.1}, "some_steps": {"columns": ["fs", "the projectile's depth, Å", "its kinetic energy, eV", "its nearest atom, Å", "the slab's kinetic energy, eV", "the potential energy, eV"], "rows": [[1.3, -1.69, 15.02, "N 3.41", 0.0, -0.03], [8.9, -1.04, 14.72, "N 2.77", 0.0, 0.26], [16.8, -0.39, 12.52, "N 2.17", 0.14, 2.32], [24.1, 0.11, 6.51, "N 1.90", 2.22, 6.29], [28.2, 0.3, 3.47, "N 1.98", 4.53, 6.99], [64.9, 0.47, 1.04, "N 2.26", 3.35, 9.24], [84.5, -0.1, 3.42, "N 2.62", 2.63, 6.53], [98.6, -0.65, 3.97, "N 2.96", 2.96, 4.99], [112.6, -1.23, 4.16, "N 3.15", 3.86, 3.31], [127.7, -1.87, 4.24, "N 3.44", 4.46, 2.11], [141.7, -2.46, 4.25, "N 3.74", 2.91, 3.31], [183.4, null, null, null, 2.64, 2.5]]}}, "the_hardest_collision": {"about": "The step with the greatest force on the projectile, before anything had left. Its potential energy counts from the slab at rest and the projectile far away, and is a single point in each method on r²SCAN's structures.", "fs": 24.1, "depth_Å": 0.11, "nearest_atom": "N", "distance_Å": 1.9, "r²SCAN_force_eV_per_Å": 16.5, "the_projectile's_kinetic_energy_eV": 6.51, "potential_energy_eV": {"r²SCAN": 6.28, "r²SCAN+rVV10": 6.09, "PBEsol": 5.79, "RPBE": 6.7}, "the_methods'_spread": "0.91 eV, which is 6% of the impact's energy"}, "starting_structure": {"about": "36 atoms at and beneath the first contact, relaxed in r²SCAN. All places are in Cartesian Å, with x and y from the aim, and z from the host's top. The line of flight crosses x = y = 0 at z = -0.61.", "cell": [[-6.579, 11.395, 0.0], [-13.158, 0.0, 0.0], [0.0, 0.0, 21.5]], "r²SCAN_gap_on_these_k-points_eV": 3.24, "atoms": ["N -1.66 -3.74 0.00", "N -1.66 3.86 0.00", "N 1.42 -2.51 -0.46", "N -2.74 -1.13 -0.53", "Si -0.09 -3.62 -0.61", "Si -0.09 3.98 -0.61", "Si 3.75 0.97 -0.66", "Si -2.83 -2.82 -0.66", "N 1.02 2.64 -0.78", "Si -4.09 -0.02 -0.90", "Si 2.49 3.78 -0.90", "N -0.08 -0.22 -1.71", "Si 0.83 1.30 -1.86", "N 2.50 0.70 -1.88", "Si -1.80 -0.54 -1.93", "Si 0.87 -1.69 -1.94", "N -2.89 0.79 -1.99", "N -0.31 -2.92 -2.19", "N 0.24 2.02 -3.36", "Si 3.52 -2.04 -3.39", "N 1.83 -1.73 -3.40", "Si -3.06 1.76 -3.39", "N -2.30 -1.45 -3.40", "N -2.26 3.28 -3.42", "N 4.32 -0.52 -3.42", "Si 3.31 0.89 -3.44", "Si -0.58 3.58 -3.44", "Si -0.58 -4.02 -3.44", "Si -3.27 -2.91 -3.44", "N -0.11 -0.42 -4.86", "Si 0.56 1.17 -4.86", "Si -1.82 -0.64 -4.86", "Si 0.93 -1.80 -4.86", "N 2.29 0.98 -4.86", "N -2.53 0.95 -4.86", "N -0.09 -3.20 -4.86"]}, "run_times": ["r²SCAN relaxation in VASP (123 atoms): 603 s on 32 vCPUs (Intel Xeon).", "single points of a free atom or molecule in VASP, in several spin states (r²SCAN) (1 atoms): 32 s on 16 vCPUs (AMD EPYC).", "a leg of a r²SCAN trajectory in VASP (124 atoms): 3,112 s on 32 vCPUs (AMD EPYC).", "single points in VASP (r²SCAN, r²SCAN+rVV10, PBEsol, RPBE), 2 runs (123 to 124 atoms): 178 to 284 s each on 32 vCPUs (AMD EPYC, Intel Xeon).", "single points of a free atom or molecule in VASP, in several spin states (r²SCAN, r²SCAN+rVV10, PBEsol, RPBE) (1 atoms): 54 s on 16 vCPUs (AMD EPYC).", "r²SCAN single point in VASP, with Bader's charges by critic2 (123 atoms): 191 s on 32 vCPUs (Intel Xeon)."]}